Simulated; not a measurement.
{"series": "Local modes of N_O–v_O(0) across hosts", "what_changes": "the host", "about": "These values are gathered from the members' own records, and the series may have further members that aren't given here. A pair of members is compared in the methods that have both. The methods disagree on it if two put it in opposite orders, each by more than any stated margin, and it's otherwise too close to tell if one is within that margin. Signs are counted likewise. A percentage is null where the mean size is within the margin. Agreement between methods doesn't show that they're right.", "quantities": [{"quantity": "the harmonic wavenumber of the highest local vibrational mode of the defect's light atoms and their neighbours, in cm⁻¹", "methods_and_checks": ["Plane-wave PAW DFT in VASP, by finite displacements, in cells of 64 to 224 sites. Each method relaxes the defect itself, on one fixed lattice. A mode counts as local only outside the host's phonon bands, so a defect with none may still vibrate faster than one whose mode lies in a gap between them. Another method's value is for the mode that is highest in r²SCAN, though it may not be that method's own highest. It's r²SCAN's value times their ratio, which may be from a smaller cell or fewer k-points. A small v is a vacancy. For modes of heavier atoms, r²SCAN passed a check against 45 measured lines in semiconductors, with none in an oxide. It found no mode for one. Its harmonic values of the rest were 2.0% off on average and 9% at worst, and its changes between defects in one host were 8% off, with the right sign in 269 of the 270 that were over 3%. HSE06 was about 2% off, and PBEsol and RPBE 3 to 4% too low."], "members": [{"member": "bixbyite Y₂O₃", "note": "In r²SCAN it lies 4% above the host's phonon bands, but so near them that the longest longitudinal optical waves, which the cell lacks, may reach it. The light atom with the largest share is N (66%), which is nearest to Y at 2.20 Å and Y at 2.26 Å.", "r²SCAN": 645.0, "HSE06": 644.0, "PBEsol": 622.0, "RPBE": 639.0}, {"member": "cuprite Cu₂O", "note": "In r²SCAN it lies 10% above the host's phonon bands. The light atom with the largest share is N (79%), which is nearest to Cu at 1.80 Å and Cu at 1.80 Å. A small gap between its levels may soften it.", "r²SCAN": 712.0, "HSE06": 720.0, "PBEsol": 695.0, "RPBE": 728.0}, {"member": "hexagonal La₂O₃", "note": "In r²SCAN it lies 2% above the host's phonon bands, but so near them that the longest longitudinal optical waves, which the cell lacks, may reach it. The light atom with the largest share is N (62%), which is nearest to La at 2.33 Å and La at 2.34 Å.", "r²SCAN": 561.0, "HSE06": 564.0, "PBEsol": 541.0, "RPBE": 554.0}, {"member": "α-Al₂O₃", "note": "In r²SCAN it lies 6% above the host's phonon bands. The light atom with the largest share is N (73%), which is nearest to Al at 1.83 Å and Al at 1.87 Å.", "r²SCAN": 930.0, "HSE06": 929.0, "PBEsol": 912.0, "RPBE": 926.0}], "agreement": {"margin": 10.0, "all methods": {"on_each_member's_sign": {"agree": 4, "disagree": 0}, "on_each_pair's_order": {"agree": 6, "disagree": 0}}, "HSE06 against r²SCAN": {"on_each_member's_sign": {"agree": 4, "disagree": 0}, "on_each_pair's_order": {"agree": 6, "disagree": 0}, "mean_difference": 2.25, "mean_absolute_difference_as_percent_of_the_mean_size": 0.5, "mean_absolute_difference_in_changes_between_members_as_percent_of_their_mean_size": 2.6}, "PBEsol against r²SCAN": {"on_each_member's_sign": {"agree": 4, "disagree": 0}, "on_each_pair's_order": {"agree": 6, "disagree": 0}, "mean_difference": -19.5, "mean_absolute_difference_as_percent_of_the_mean_size": 2.7, "mean_absolute_difference_in_changes_between_members_as_percent_of_their_mean_size": 1.7}, "RPBE against r²SCAN": {"on_each_member's_sign": {"agree": 4, "disagree": 0}, "on_each_pair's_order": {"agree": 6, "disagree": 0}, "mean_difference": -0.25, "mean_absolute_difference_as_percent_of_the_mean_size": 1.2, "mean_absolute_difference_in_changes_between_members_as_percent_of_their_mean_size": 6.0}}}]}